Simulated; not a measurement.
{"material": "amorphous Si₇₉Sc₁₁Ti₁₀ oxide", "family": "silicate, aluminate and oxynitride glasses", "design": {"Al": 0, "Mg": 0, "Sr": 0, "La": 0, "Y": 0, "Sc": 11, "Ta": 0, "Ti": 10, "nitrogen": 0}, "nominal_atomic_percent": {"Si": 26.82, "Sc": 3.73, "Ti": 3.4, "O": 66.04}, "method": "One small cell of this glass, which a learned potential quenched from the melt. r²SCAN in the DFT code relaxed the atoms without spin, in a cell whose volume the potential had set, and HSE06 was run on the result. A gap lies between a cell's highest filled and lowest empty levels at Γ, so tail and defect states count. The formation energy is from the elements' crystals and O₂ and N₂ molecules, with no correction. The quench is many orders of magnitude faster than any real melt's, and the glass has no hydrogen or pores, so a deposited film may be denser or lighter. This composition may crystallise or unmix when it is really melted.", "check_against_measurements": "None of these values has been checked against measurements.", "atoms_in_the_cell": {"O": 54, "Sc": 4, "Si": 21, "Ti": 3}, "shows_crystalline_order": false, "formation_energy_ev_per_atom": -3.049, "r2scan_gap_ev": 4.179, "hse06_gap_ev": 5.572, "relaxation": {"converged": true, "steps": 8, "energy_change_ev": -0.093, "largest_force_left_ev_per_angstrom": 0.032}, "structure_from_the_learned_potential": {"cubic_cell_side_angstrom": 10.745, "positions_angstrom": {"O": [[8.57, 8.523, 5.611], [7.044, 5.49, 8.833], [6.175, 9.426, 5.164], [2.057, 8.719, 5.969], [1.871, 0.059, 7.529], [3.696, 8.695, 4.089], [1.124, 5.59, 9.448], [3.333, 9.663, 1.76], [4.191, 7.231, 6.38], [2.388, 2.617, 7.506], [6.774, 6.713, 4.616], [7.312, 3.234, 0.757], [8.618, 1.023, 1.271], [0.08, 7.052, 0.658], [1.131, 7.77, 2.938], [5.59, 5.228, 0.249], [8.004, 4.287, 4.55], [2.087, 0.203, 3.659], [5.03, 6.996, 9.123], [7.497, 10.502, 3.221], [5.591, 10.41, 8.209], [10.728, 6.813, 5.201], [2.9, 3.332, 10.107], [1.477, 9.791, 0.191], [0.859, 1.512, 5.491], [2.79, 7.124, 0.435], [4.726, 2.166, 8.705], [10.121, 0.34, 3.456], [3.951, 10.738, 10.119], [0.645, 2.496, 3.028], [2.634, 1.393, 1.087], [9.312, 4.064, 8.192], [6.233, 4.767, 2.74], [2.788, 8.385, 8.426], [6.499, 1.461, 4.924], [8.448, 6.205, 2.639], [8.656, 1.956, 9.575], [0.151, 4.311, 0.945], [0.16, 8.752, 7.693], [2.505, 3.893, 1.911], [6.398, 0.978, 10.417], [3.871, 4.767, 8.208], [2.494, 6.399, 4.649], [8.241, 2.177, 6.904], [7.149, 7.43, 0.014], [9.113, 6.569, 7.625], [10.665, 1.803, 7.921], [9.25, 9.224, 1.747], [4.795, 2.983, 1.286], [6.521, 7.627, 7.033], [9.253, 5.685, 10.185], [5.985, 4.039, 6.38], [0.64, 5.104, 3.357], [4.804, 0.193, 3.521]], "Sc": [[5.46, 5.725, 7.196], [4.909, 8.64, 7.838], [2.918, 6.442, 9.328], [8.786, 7.431, 1.161]], "Si": [[2.826, 10.636, 0.515], [1.712, 9.188, 7.493], [1.011, 6.527, 3.979], [3.443, 10.099, 3.338], [6.275, 0.027, 4.216], [7.406, 5.512, 3.635], [7.012, 8.065, 5.543], [0.944, 3.921, 2.332], [8.694, 5.444, 8.676], [6.014, 4.053, 1.301], [5.2, 0.728, 9.339], [8.908, 10.635, 2.419], [0.742, 1.123, 3.902], [7.74, 1.774, 0.144], [0.094, 5.575, 10.658], [3.471, 3.217, 8.576], [9.214, 2.45, 8.157], [3.147, 7.736, 5.262], [6.234, 6.356, 10.044], [1.263, 1.507, 7.079], [3.234, 2.893, 0.886]], "Ti": [[7.196, 2.993, 5.637], [9.918, 7.729, 6.512], [1.575, 8.148, 1.162]]}}, "structure_relaxed_by_dft": {"cubic_cell_side_angstrom": 10.745, "positions_angstrom": {"O": [[8.57, 8.482, 5.599], [7.038, 5.496, 8.831], [6.192, 9.408, 5.153], [2.109, 8.762, 5.963], [1.862, 0.054, 7.572], [3.724, 8.699, 4.073], [1.124, 5.582, 9.477], [3.303, 9.68, 1.753], [4.214, 7.248, 6.367], [2.392, 2.604, 7.506], [6.755, 6.678, 4.646], [7.297, 3.219, 0.762], [8.628, 1.013, 1.253], [0.065, 7.024, 0.687], [1.168, 7.805, 2.943], [5.584, 5.208, 0.241], [7.979, 4.262, 4.542], [2.132, 0.226, 3.682], [5.008, 6.986, 9.154], [7.544, 10.541, 3.253], [5.555, 10.413, 8.194], [0.013, 6.836, 5.196], [2.903, 3.32, 10.093], [1.475, 9.802, 0.164], [0.856, 1.482, 5.513], [2.722, 7.155, 0.425], [4.743, 2.175, 8.691], [10.174, 0.35, 3.421], [3.931, 0.04, 10.12], [0.686, 2.527, 3.071], [2.598, 1.412, 1.095], [9.302, 4.063, 8.17], [6.22, 4.75, 2.733], [2.781, 8.379, 8.423], [6.462, 1.457, 4.953], [8.416, 6.231, 2.653], [8.632, 1.966, 9.56], [0.13, 4.287, 0.956], [0.169, 8.739, 7.635], [2.502, 3.933, 1.884], [6.398, 0.962, 10.408], [3.855, 4.76, 8.192], [2.506, 6.417, 4.657], [8.272, 2.154, 6.87], [7.137, 7.42, 0.024], [9.127, 6.554, 7.641], [10.675, 1.81, 7.944], [9.25, 9.224, 1.76], [4.782, 2.965, 1.273], [6.535, 7.623, 7.052], [9.243, 5.662, 10.192], [6.016, 4.036, 6.416], [0.643, 5.145, 3.336], [4.844, 0.18, 3.48]], "Sc": [[5.44, 5.704, 7.175], [4.937, 8.623, 7.874], [2.882, 6.457, 9.322], [8.766, 7.438, 1.175]], "Si": [[2.805, 10.658, 0.514], [1.713, 9.188, 7.481], [1.039, 6.558, 3.973], [3.466, 10.104, 3.324], [6.288, 0.028, 4.225], [7.391, 5.494, 3.636], [7.01, 8.043, 5.55], [0.948, 3.937, 2.333], [8.683, 5.43, 8.683], [6.0, 4.036, 1.296], [5.195, 0.736, 9.334], [8.936, 10.648, 2.417], [0.776, 1.131, 3.913], [7.732, 1.767, 0.14], [0.077, 5.553, 10.675], [3.479, 3.205, 8.566], [9.212, 2.447, 8.141], [3.169, 7.756, 5.256], [6.231, 6.351, 10.052], [1.265, 1.496, 7.095], [3.219, 2.9, 0.88]], "Ti": [[7.2, 2.977, 5.638], [9.91, 7.695, 6.508], [1.522, 8.176, 1.155]]}}, "run_times": ["a learned potential's quench at 7 K/ps in LAMMPS, 4 melts to a run, 4 runs (398 to 400 atoms): 4,223 to 4,331 s each on 4 vCPUs (AMD EPYC).", "a learned potential's quench of 6 small cells in LAMMPS (80 atoms): 216 s on 4 vCPUs (AMD EPYC).", "r²SCAN relaxation, 6 runs (79 to 82 atoms): 36 to 82 s each on 16 vCPUs (AMD EPYC).", "r²SCAN single point, 6 runs (79 to 82 atoms): 6 to 10 s each on 16 vCPUs (AMD EPYC, Intel Xeon).", "HSE06 single point, 6 runs (79 to 82 atoms): 12 to 26 s each on 16 vCPUs (AMD EPYC, Intel Xeon)."]}